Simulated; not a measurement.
{"formula": "TaIr4Al5", "space_group": "P4/mmm", "property": "orbital make-up of the electronic states", "method": {"name": "r²SCAN, with Löwdin's projections of the states", "program": "our DFT code", "known_error": "In our tests on 61 crystals, our DFT code and VASP agreed within 0.05 eV on a centre and 1 point on a share nine times in ten, but another choice of orbitals often changes a share by 10 to 60% of itself, and typically moves a centre by 0.1 eV, or by 0.3 for an early metal's d and 0.7 for a metal's p."}, "notes": ["Our DFT code projects the states on free atoms' orbitals, made orthogonal by Löwdin's method, and our own script averages over energy, so counts and shares are approximate.", "A shell's centre is the mean energy of the middle 80% of its filled states, over all its element's atoms, and its marks are the means around their 10% and 90% points. Its count includes its share of the bonds, so a formally empty shell has one too.", "Energies are from the Fermi level, and states are counted down to −12 eV, or −17 for Ta 5d and Al 3p. A shell may have gaps between its marks, so its centre is a mean and needn't be a level. Weight in a distant band can pull a mark far out, and the centre too.", "Densities of states are of both spins, and are converged to about 5%, except beside narrow peaks and in dips. Those at the Fermi level are averaged over about 0.1 eV, so beside a steep edge they take in its tail.", "The rest of the states lies in shells that aren't named, such as most elements' outer s, or in no orbital, as between the atoms. Most metals' empty p shells aren't projected on, so their neighbours' counts and shares take in part of that weight.", "These states are calculated without spin–orbit coupling, which would split Ir 5d and Ta 5d."], "structure": {"cell": {"a": 2.959, "c": 16.027}, "sites": [["Ta", "1a", 0, 0, 0], ["Ir", "2g", 0, 0, 0.2155], ["Ir", "2g", 0, 0, 0.4057], ["Al", "1d", 0.5, 0.5, 0.5], ["Al", "2h", 0.5, 0.5, 0.1207], ["Al", "2h", 0.5, 0.5, 0.3099]], "relaxed_in": "r²SCAN", "starting_structure": "a guess, made by putting other elements into a known structure and scaling its cell"}, "values": {"filled_shells": {"Ta 5d": {"electrons_per_atom": 4.2, "centre_eV": -2.53, "lower_mark_eV": -5.5, "upper_mark_eV": -0.8}, "Ir 5d": {"electrons_per_atom": 8.2, "centre_eV": -4.09, "lower_mark_eV": -6.8, "upper_mark_eV": -2.1}, "Al 3p": {"electrons_per_atom": 2.2, "centre_eV": -5.26, "lower_mark_eV": -9.2, "upper_mark_eV": -1.9}}, "states_at_the_fermi_level_per_eV_per_atom": 0.17, "mean_states_per_eV_per_atom_in_ranges_from_the_fermi_level": {"−1.5 to 0 eV": 0.22, "−0.3 to 0 eV": 0.15, "0 to 0.3 eV": 0.27, "0 to 1.5 eV": 0.46}, "shares_at_the_fermi_level_percent": {"Ir 5d": 38, "Ta 5d": 30, "Al 3p": 20, "the rest": 12}, "states_at_the_fermi_level_per_eV_per_atom_of_its_element": {"Ta 5d": 0.51, "Ir 5d": 0.16, "Al 3p": 0.067}}, "ground_state": {"method": "r²SCAN", "program": "our DFT code", "energy_above_hull_meV_per_atom": 31, "magnetic_order": "none"}, "notes_on_the_results": {"notes": ["Within 1.5 eV of the Fermi level the density of states, per eV and atom and averaged over about 0.1 eV, is highest (0.64) at +0.75 eV. Within 1.5 eV of the Fermi level it is lowest (0.15) at −0.10 eV."]}, "run_times": {"this_property": ["Our DFT code, r²SCAN single point with density of states (10 atoms, 432 k-points, 1,936-point k-mesh for the density of states): 13 s on 16 vCPUs (AMD EPYC)."]}}